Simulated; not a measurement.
{"series": "N₂ molecules in amorphous In–Ga oxides", "what_changes": "Ga's share of the cations, and the rate of cooling where the members' names differ in it", "about": "These values are gathered from the members' own records, and the series may have further members that aren't given here. A pair of members is compared in the methods that have both. The methods disagree on it if two put it in opposite orders, each by more than any stated margin, and it's otherwise too close to tell if one is within that margin. Signs are counted likewise. A percentage is null where the mean size is within the margin. Agreement between methods doesn't show that they're right.", "quantities": [{"quantity": "the mean over sites of the barrier of the lowest hop found at charge 0 (N₂ moves to another place), in eV", "methods_and_checks": ["Plane-wave PAW DFT in our DFT code, in periodic amorphous cells of about 72 metal atoms that a learned potential quenched and r²SCAN relaxed. r²SCAN found the structures, and the hybrids are single points there. DD-PBE0 has 1/ε∞ of exact exchange, and HISS is a double range-separated hybrid. Each site is an O that was chosen beside its cell's widest void. \"HSE06, relaxed\" is no single point, but has each structure converged again in HSE06. At each charge DFT relaxed starting structures about the site. Where a first round of those gave a form of the wanted sort, with an even number of electrons, a learned potential proposed more. The lowest form of that sort was taken, which needn't be the lowest in the cell. Where hops were searched, it then settled, step by step, into any lower minimum that it reaches with its charge kept, either over less than 0.2 eV or, if that minimum is no hop away, by a way no higher than its lowest hop. The film wasn't annealed about it. Only whole, neutral N₂ was searched. The first starts lay within about 3.5 Å of the chosen O, and were followed wherever they relaxed to. No dispersion correction was added, which would lower a molecule's energy in the film. Its turning and rattling are treated as harmonic vibrations, which is crude in a wide void. A hop moves the defect by over 1.5 Å, or changes which anions are bonded to each other. It keeps its charge all the way, and in r²SCAN has a barrier back of at least 0.15 eV. Ways on which the charge leaves for a band weren't aimed at, and don't count. A hop may only cross the void that it's in, and leaving that can take several times as much, so the lowest doesn't show how mobile it is. It starts beside its cell's widest void, so the barriers to leaving that are probably higher than those between narrower places. A hop's barrier is r²SCAN's highest saddle over the start, with no zero-point energy or correction for images. Where it has several, those within 0.1 eV of that one were tested too, and some lower ones, as where its prefactor is large. Its rate adds the waiting time over any of them that lengthens the wait by a quarter or more in some method. An untested one may still be the slowest. A rate is along that one way, and counts no time in any minimum but the start. A hop's end may fall further. A single hop may be undone, so these aren't the activation energies of diffusion. A hop is a site's lowest of its sort in r²SCAN, even where the defect would sooner ionise. A site has no value where none of that sort was converged, and may have none where its search suggests a lower one, so those that have one needn't be typical. Nor has it one in a method in which the hop is shallow, with a filled level at its start or a counted saddle over the conduction edge or within 0.3 eV of it. Of a site's hops that end with the same sort of bonds among anions, only the lowest counts, and none does where a lower way was left unjoined. Two sites that lead to one form and hop count once. The methods share their sites, so they can agree on a difference that is only the sites' scatter. At 14 sites of seven such defects in two compositions, r²SCAN's search was repeated with about twice the starts and paths. Two, of F and Cl in an O's place, found lower starts and hadn't ended. Of the others' 14 lowest barriers, eight stayed within 0.05 eV, and six fell, by 3 to 23%, so a lower hop is often missed. Converged again in cells four times as large, in r²SCAN at the lower cutoff, 13 barriers moved by 0.06 eV (root mean square; 4% of their mean), and one of them by about 20%. Another, which moves 26 atoms, didn't converge there. At the same structures, 94 r²SCAN barriers, none of them O₂'s, differed in VASP by 0.05 eV (root mean square; 4% of their mean), and the oxide ion's by 9%. Against the RPA at the same structures, 131 barriers of F, Cl, N₂ and the oxide ion differed by 8% in r²SCAN, 4% in HSE06, 5% in DD-PBE0 and 14% in HISS (root mean squares, over their mean of 1.3 eV). These defects' prefactors weren't tested, and nor was the harmonic approximation. We know of no measured barrier or rate that is surely this defect's, so these values are unchecked."], "members": [{"member": "In:Ga:Zn = 1:0:0, cooled at 30 K/ps", "note": "Over 5 of 7 sites, with a standard error of about 0.25. Those that have it needn't be typical.", "r²SCAN": 1.48, "HSE06": 1.48, "DD-PBE0": 1.49, "HISS": 1.51, "HSE06, relaxed": 1.49}, {"member": "In:Ga:Zn = 3:1:0, cooled at 10 K/ps", "note": "Over 8 of 8 sites, with a standard error of about 0.36.", "r²SCAN": 1.87, "HSE06": 1.82, "DD-PBE0": 1.83, "HISS": 1.85}, {"member": "In:Ga:Zn = 2:1:0, cooled at 10 K/ps", "note": "Over 7 of 8 sites, with a standard error of about 0.23.", "r²SCAN": 2.08, "HSE06": 2.14, "DD-PBE0": 2.15, "HISS": 2.27, "HSE06, relaxed": 2.14}, {"member": "In:Ga:Zn = 1:1:0, cooled at 10 K/ps", "note": "Over 8 of 8 sites, with a standard error of about 0.37.", "r²SCAN": 2.06, "HSE06": 2.07, "DD-PBE0": 2.08, "HISS": 2.15, "HSE06, relaxed": 2.07}, {"member": "In:Ga:Zn = 1:2:0, cooled at 10 K/ps", "note": "Over 7 of 8 sites, with a standard error of about 0.27.", "r²SCAN": 1.67, "HSE06": 1.71, "DD-PBE0": 1.72, "HISS": 1.81, "HSE06, relaxed": 1.7}, {"member": "In:Ga:Zn = 1:5:0, cooled at 10 K/ps", "note": "Over 8 of 8 sites, with a standard error of about 0.25.", "r²SCAN": 1.95, "HSE06": 2.0, "DD-PBE0": 2.0, "HISS": 2.08, "HSE06, relaxed": 1.99}, {"member": "In:Ga:Zn = 0:1:0, cooled at 10 K/ps", "note": "Over 7 of 8 sites, with a standard error of about 0.28.", "r²SCAN": 2.86, "HSE06": 2.92, "DD-PBE0": 2.91, "HISS": 2.98, "HSE06, relaxed": 2.92}], "agreement": {"margin": 0.52, "all methods": {"on_each_member's_sign": {"agree": 7, "disagree": 0}, "on_each_pair's_order": {"agree": 8, "disagree": 0, "too_close_to_tell": 13}}, "HSE06 against r²SCAN": {"on_each_member's_sign": {"agree": 7, "disagree": 0}, "on_each_pair's_order": {"agree": 8, "disagree": 0, "too_close_to_tell": 13}, "mean_difference": 0.0243, "mean_absolute_difference_as_percent_of_the_mean_size": 1.9, "mean_absolute_difference_in_changes_between_members_as_percent_of_their_mean_size": null}, "DD-PBE0 against r²SCAN": {"on_each_member's_sign": {"agree": 7, "disagree": 0}, "on_each_pair's_order": {"agree": 8, "disagree": 0, "too_close_to_tell": 13}, "mean_difference": 0.03, "mean_absolute_difference_as_percent_of_the_mean_size": 2.1, "mean_absolute_difference_in_changes_between_members_as_percent_of_their_mean_size": null}, "HISS against r²SCAN": {"on_each_member's_sign": {"agree": 7, "disagree": 0}, "on_each_pair's_order": {"agree": 8, "disagree": 0, "too_close_to_tell": 13}, "mean_difference": 0.0971, "mean_absolute_difference_as_percent_of_the_mean_size": 5.2, "mean_absolute_difference_in_changes_between_members_as_percent_of_their_mean_size": null}, "HSE06, relaxed against r²SCAN": {"on_each_member's_sign": {"agree": 6, "disagree": 0}, "on_each_pair's_order": {"agree": 7, "disagree": 0, "too_close_to_tell": 8}, "mean_difference": 0.035, "mean_absolute_difference_as_percent_of_the_mean_size": 1.7, "mean_absolute_difference_in_changes_between_members_as_percent_of_their_mean_size": 5.0}}}, {"quantity": "the mean over sites of log10 of the rate per second of the lowest hop found at charge 0 (N₂ moves to another place), at 400 °C", "methods_and_checks": ["Plane-wave PAW DFT in our DFT code, in periodic amorphous cells of about 72 metal atoms that a learned potential quenched and r²SCAN relaxed. r²SCAN found the structures, and the hybrids are single points there. DD-PBE0 has 1/ε∞ of exact exchange, and HISS is a double range-separated hybrid. Each site is an O that was chosen beside its cell's widest void. \"HSE06, relaxed\" is no single point, but has each structure converged again in HSE06. At each charge DFT relaxed starting structures about the site. Where a first round of those gave a form of the wanted sort, with an even number of electrons, a learned potential proposed more. The lowest form of that sort was taken, which needn't be the lowest in the cell. Where hops were searched, it then settled, step by step, into any lower minimum that it reaches with its charge kept, either over less than 0.2 eV or, if that minimum is no hop away, by a way no higher than its lowest hop. The film wasn't annealed about it. Only whole, neutral N₂ was searched. The first starts lay within about 3.5 Å of the chosen O, and were followed wherever they relaxed to. No dispersion correction was added, which would lower a molecule's energy in the film. Its turning and rattling are treated as harmonic vibrations, which is crude in a wide void. A hop moves the defect by over 1.5 Å, or changes which anions are bonded to each other. It keeps its charge all the way, and in r²SCAN has a barrier back of at least 0.15 eV. Ways on which the charge leaves for a band weren't aimed at, and don't count. A hop may only cross the void that it's in, and leaving that can take several times as much, so the lowest doesn't show how mobile it is. It starts beside its cell's widest void, so the barriers to leaving that are probably higher than those between narrower places. A hop's barrier is r²SCAN's highest saddle over the start, with no zero-point energy or correction for images. Where it has several, those within 0.1 eV of that one were tested too, and some lower ones, as where its prefactor is large. Its rate adds the waiting time over any of them that lengthens the wait by a quarter or more in some method. An untested one may still be the slowest. A rate is along that one way, and counts no time in any minimum but the start. A hop's end may fall further. A single hop may be undone, so these aren't the activation energies of diffusion. A hop is a site's lowest of its sort in r²SCAN, even where the defect would sooner ionise. A site has no value where none of that sort was converged, and may have none where its search suggests a lower one, so those that have one needn't be typical. Nor has it one in a method in which the hop is shallow, with a filled level at its start or a counted saddle over the conduction edge or within 0.3 eV of it. Of a site's hops that end with the same sort of bonds among anions, only the lowest counts, and none does where a lower way was left unjoined. Rates are from harmonic transition-state theory with quantum modes and no thermal expansion, times Skodje and Truhlar's tunnelling factor for a parabolic barrier. A prefactor is one saddle's rate divided by exp(−barrier/kT), so it includes the zero-point energy, which the barrier leaves out. Every method's rate has r²SCAN's prefactor, in which any other mode within 15 cm⁻¹ of zero counts as 15. Two sites that lead to one form and hop count once. The methods share their sites, so they can agree on a difference that is only the sites' scatter. At 14 sites of seven such defects in two compositions, r²SCAN's search was repeated with about twice the starts and paths. Two, of F and Cl in an O's place, found lower starts and hadn't ended. Of the others' 14 lowest barriers, eight stayed within 0.05 eV, and six fell, by 3 to 23%, so a lower hop is often missed. Converged again in cells four times as large, in r²SCAN at the lower cutoff, 13 barriers moved by 0.06 eV (root mean square; 4% of their mean), and one of them by about 20%. Another, which moves 26 atoms, didn't converge there. At the same structures, 94 r²SCAN barriers, none of them O₂'s, differed in VASP by 0.05 eV (root mean square; 4% of their mean), and the oxide ion's by 9%. Against the RPA at the same structures, 131 barriers of F, Cl, N₂ and the oxide ion differed by 8% in r²SCAN, 4% in HSE06, 5% in DD-PBE0 and 14% in HISS (root mean squares, over their mean of 1.3 eV). These defects' prefactors weren't tested, and nor was the harmonic approximation. We know of no measured barrier or rate that is surely this defect's, so these values are unchecked."], "members": [{"member": "In:Ga:Zn = 1:0:0, cooled at 30 K/ps", "note": "Over 4 of 7 sites, with a standard error of about 2.31. Those that have it needn't be typical.", "r²SCAN": 1.7, "HSE06": 1.5, "DD-PBE0": 1.5, "HISS": 1.3, "HSE06, relaxed": 1.5}, {"member": "In:Ga:Zn = 3:1:0, cooled at 10 K/ps", "note": "Over 8 of 8 sites, with a standard error of about 2.63.", "r²SCAN": -1.6, "HSE06": -1.2, "DD-PBE0": -1.3, "HISS": -1.5}, {"member": "In:Ga:Zn = 2:1:0, cooled at 10 K/ps", "note": "Over 7 of 8 sites, with a standard error of about 1.79.", "r²SCAN": -3.2, "HSE06": -3.6, "DD-PBE0": -3.7, "HISS": -4.5, "HSE06, relaxed": -3.5}, {"member": "In:Ga:Zn = 1:1:0, cooled at 10 K/ps", "note": "Over 8 of 8 sites, with a standard error of about 2.71.", "r²SCAN": -3.0, "HSE06": -3.1, "DD-PBE0": -3.1, "HISS": -3.6, "HSE06, relaxed": -3.1}, {"member": "In:Ga:Zn = 1:2:0, cooled at 10 K/ps", "note": "Over 7 of 8 sites, with a standard error of about 2.03.", "r²SCAN": 0.3, "HSE06": 0.0, "DD-PBE0": -0.1, "HISS": -0.8, "HSE06, relaxed": 0.1}, {"member": "In:Ga:Zn = 1:5:0, cooled at 10 K/ps", "note": "Over 8 of 8 sites, with a standard error of about 1.93.", "r²SCAN": -2.3, "HSE06": -2.6, "DD-PBE0": -2.7, "HISS": -3.2, "HSE06, relaxed": -2.6}, {"member": "In:Ga:Zn = 0:1:0, cooled at 10 K/ps", "note": "Over 7 of 8 sites, with a standard error of about 2.38.", "r²SCAN": -9.3, "HSE06": -9.8, "DD-PBE0": -9.7, "HISS": -10.2, "HSE06, relaxed": -9.8}], "agreement": {"margin": 3.83, "all methods": {"on_each_member's_sign": {"agree": 1, "disagree": 0, "too_close_to_tell": 6}, "on_each_pair's_order": {"agree": 9, "disagree": 0, "too_close_to_tell": 12}}, "HSE06 against r²SCAN": {"on_each_member's_sign": {"agree": 1, "disagree": 0, "too_close_to_tell": 6}, "on_each_pair's_order": {"agree": 9, "disagree": 0, "too_close_to_tell": 12}, "mean_difference": -0.2, "mean_absolute_difference_as_percent_of_the_mean_size": null, "mean_absolute_difference_in_changes_between_members_as_percent_of_their_mean_size": 8.2}, "DD-PBE0 against r²SCAN": {"on_each_member's_sign": {"agree": 1, "disagree": 0, "too_close_to_tell": 6}, "on_each_pair's_order": {"agree": 9, "disagree": 0, "too_close_to_tell": 12}, "mean_difference": -0.243, "mean_absolute_difference_as_percent_of_the_mean_size": null, "mean_absolute_difference_in_changes_between_members_as_percent_of_their_mean_size": 7.7}, "HISS against r²SCAN": {"on_each_member's_sign": {"agree": 1, "disagree": 0, "too_close_to_tell": 6}, "on_each_pair's_order": {"agree": 9, "disagree": 0, "too_close_to_tell": 12}, "mean_difference": -0.729, "mean_absolute_difference_as_percent_of_the_mean_size": null, "mean_absolute_difference_in_changes_between_members_as_percent_of_their_mean_size": 14.3}, "HSE06, relaxed against r²SCAN": {"on_each_member's_sign": {"agree": 1, "disagree": 0, "too_close_to_tell": 5}, "on_each_pair's_order": {"agree": 8, "disagree": 0, "too_close_to_tell": 7}, "mean_difference": -0.267, "mean_absolute_difference_as_percent_of_the_mean_size": null, "mean_absolute_difference_in_changes_between_members_as_percent_of_their_mean_size": 3.6}}}, {"quantity": "the mean over sites of the formation energy at charge 0, in eV", "methods_and_checks": ["Plane-wave PAW DFT in our DFT code, in periodic amorphous cells of about 72 metal atoms that a learned potential quenched and r²SCAN relaxed. r²SCAN found the structures, and the hybrids are single points there. DD-PBE0 has 1/ε∞ of exact exchange, and HISS is a double range-separated hybrid. Each site is an O that was chosen beside its cell's widest void. \"HSE06, relaxed\" is no single point, but has each structure converged again in HSE06. At each charge DFT relaxed starting structures about the site. Where a first round of those gave a form of the wanted sort, with an even number of electrons, a learned potential proposed more. The lowest form of that sort was taken, which needn't be the lowest in the cell. Where hops were searched, it then settled, step by step, into any lower minimum that it reaches with its charge kept, either over less than 0.2 eV or, if that minimum is no hop away, by a way no higher than its lowest hop. The film wasn't annealed about it. Only whole, neutral N₂ was searched. The first starts lay within about 3.5 Å of the chosen O, and were followed wherever they relaxed to. No dispersion correction was added, which would lower a molecule's energy in the film. Its turning and rattling are treated as harmonic vibrations, which is crude in a wide void. A formation energy counts from the free molecule at rest. A site that has no such form, as one that traps nothing, has no value. Two sites that lead to one form count once. The methods share their sites, so they can agree on a difference that is only the sites' scatter. At 30 sites of ten such defects in three compositions, r²SCAN's search was repeated with up to twice the starts and other random shakes. Of their 55 forms, 51 kept their energy within 0.05 eV. The other four differed by 0.3 to 0.5 eV (20 to 35% of r²SCAN's mean gap), two each way, so a search can miss a lower form. In cells four times as large, relaxed again in r²SCAN at the lower cutoff and with no new search, 55 formation energies moved by 0.13 eV, and 39 levels by 0.12 (root mean squares; both about 9% of that gap). Those of charged added O, of two holes and of two trapped electrons moved by up to 0.5. At the same structures, 16 r²SCAN levels differed in VASP by 0.04 eV, and 47 formation energies by 0.08 (root mean squares; 3 and 6% of that gap). No energy or level of this defect in an amorphous film was compared with a measurement, so those and their trends with composition are unchecked."], "members": [{"member": "In:Ga:Zn = 1:0:0, cooled at 30 K/ps", "note": "Over 6 of 7 sites, with a standard error of about 0.11. Hops were searched at 7 sites, which lets a form settle lower.", "r²SCAN": 1.08, "HSE06": 1.44, "DD-PBE0": 1.43, "HISS": 1.31, "HSE06, relaxed": 1.44}, {"member": "In:Ga:Zn = 3:1:0, cooled at 10 K/ps", "note": "Over 8 of 8 sites, with a standard error of about 0.08. Hops were searched at 8 sites, which lets a form settle lower.", "r²SCAN": 1.35, "HSE06": 1.73, "DD-PBE0": 1.71, "HISS": 1.59, "HSE06, relaxed": 1.72}, {"member": "In:Ga:Zn = 2:1:0, cooled at 10 K/ps", "note": "Over 8 of 8 sites, with a standard error of about 0.23. Hops were searched at 8 sites, which lets a form settle lower.", "r²SCAN": 1.48, "HSE06": 1.81, "DD-PBE0": 1.78, "HISS": 1.58, "HSE06, relaxed": 1.82}, {"member": "In:Ga:Zn = 1:1:0, cooled at 10 K/ps", "note": "Over 8 of 8 sites, with a standard error of about 0.18. Hops were searched at 8 sites, which lets a form settle lower.", "r²SCAN": 1.1, "HSE06": 1.48, "DD-PBE0": 1.44, "HISS": 1.34, "HSE06, relaxed": 1.47}, {"member": "In:Ga:Zn = 1:2:0, cooled at 10 K/ps", "note": "Over 8 of 8 sites, with a standard error of about 0.14. Hops were searched at 8 sites, which lets a form settle lower.", "r²SCAN": 1.51, "HSE06": 1.9, "DD-PBE0": 1.85, "HISS": 1.76, "HSE06, relaxed": 1.89}, {"member": "In:Ga:Zn = 1:5:0, cooled at 10 K/ps", "note": "Over 8 of 8 sites, with a standard error of about 0.13. Hops were searched at 8 sites, which lets a form settle lower.", "r²SCAN": 0.98, "HSE06": 1.36, "DD-PBE0": 1.31, "HISS": 1.23, "HSE06, relaxed": 1.35}, {"member": "In:Ga:Zn = 0:1:0, cooled at 10 K/ps", "note": "Over 8 of 8 sites, with a standard error of about 0.21. Hops were searched at 8 sites, which lets a form settle lower.", "r²SCAN": 0.8, "HSE06": 1.13, "DD-PBE0": 1.08, "HISS": 1.0, "HSE06, relaxed": 1.13}], "agreement": {"margin": 0.33, "all methods": {"on_each_member's_sign": {"agree": 7, "disagree": 0}, "on_each_pair's_order": {"agree": 8, "disagree": 0, "too_close_to_tell": 13}}, "HSE06 against r²SCAN": {"on_each_member's_sign": {"agree": 7, "disagree": 0}, "on_each_pair's_order": {"agree": 9, "disagree": 0, "too_close_to_tell": 12}, "mean_difference": 0.364, "mean_absolute_difference_as_percent_of_the_mean_size": 30.7, "mean_absolute_difference_in_changes_between_members_as_percent_of_their_mean_size": null}, "DD-PBE0 against r²SCAN": {"on_each_member's_sign": {"agree": 7, "disagree": 0}, "on_each_pair's_order": {"agree": 10, "disagree": 0, "too_close_to_tell": 11}, "mean_difference": 0.329, "mean_absolute_difference_as_percent_of_the_mean_size": 27.7, "mean_absolute_difference_in_changes_between_members_as_percent_of_their_mean_size": null}, "HISS against r²SCAN": {"on_each_member's_sign": {"agree": 7, "disagree": 0}, "on_each_pair's_order": {"agree": 8, "disagree": 0, "too_close_to_tell": 13}, "mean_difference": 0.216, "mean_absolute_difference_as_percent_of_the_mean_size": 18.2, "mean_absolute_difference_in_changes_between_members_as_percent_of_their_mean_size": null}, "HSE06, relaxed against r²SCAN": {"on_each_member's_sign": {"agree": 7, "disagree": 0}, "on_each_pair's_order": {"agree": 10, "disagree": 0, "too_close_to_tell": 11}, "mean_difference": 0.36, "mean_absolute_difference_as_percent_of_the_mean_size": 30.4, "mean_absolute_difference_in_changes_between_members_as_percent_of_their_mean_size": null}}}]}